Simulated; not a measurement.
{"formula": "ZrS2I2", "space_group": "C2/m", "property": "core-level binding energy in X-ray photoemission", "of": {"line": "I 3d5/2"}, "method": {"name": "HSE06 without the valence electrons' spin–orbit coupling, with a core electron taken out of one atom in a supercell of 50 atoms, and the valence electrons relaxed (ΔSCF)", "program": "dft", "known_error": "In our tests without moments, this calculation in HSE06 put 15 measured lines of elements past Ti too low by 0.4 to 2.8 eV, so only differences between one element's crystals should be set against measurements."}, "notes": ["The hole leaves the supercell charged. The DFT code adds 0.33 eV for its periodic images, with the electrons' permittivity of 4.3 to 6.2 that it gives in r²SCAN.", "Counted from the valence band's top, an energy tells as much of that top as of the atom's charge, and a spectrum that is counted from the Fermi level would lie higher.", "If the valence band's top is mainly of the p states of I, spin–orbit coupling would raise it, and the energy with it, by tenths of an eV.", "The energies are the calculation's own, with no measured line to set their scale. In the supercell, the DFT code's search for a lower state of the electrons was off. Satellites, vibrations and surfaces are left out.", "The remaining notes are on the crystal's structure and ground state.", "The gap in r²SCAN+rVV10 is typically 20 to 30% too narrow, by our tests.", "With spin–orbit coupling a gap in r²SCAN+rVV10 is usually too narrow, so it needn't be nearer the real one than the gap without."], "structure": {"cell": {"a": 7.287, "b": 12.346, "c": 7.468, "beta": 110.29}, "sites": [["Zr", "4g", 0, 0.1364, 0], ["S", "4i", 0.1215, 0, 0.2853], ["S", "4i", 0.2883, 0, 0.1116], ["I", "8j", 0.2401, 0.1991, 0.7542]], "relaxed_in": "r²SCAN+rVV10", "starting_structure": "a guess, made by putting other elements into a structure that a learned potential had relaxed, and scaling its cell"}, "values": {"binding_energy_from_the_valence_band_top_eV": 614.89, "counted_from": "the valence band's top"}, "ground_state": {"method": "r²SCAN+rVV10", "program": "dft", "energy_above_hull_meV_per_atom": 12, "magnetic_order": "none"}, "notes_on_the_results": {"notes": ["The same calculation in plain r²SCAN gives 618.06 eV. Part of that difference is the core's own, and alike in all of the element's crystals."]}, "run_times": {"this_property": ["HSE06 single point (10 atoms, 30 k-points): 21 s on 16 vCPUs (Intel Xeon).", "r²SCAN DFPT permittivity and Born charges with their ground state (10 atoms, 63 k-points, further k-points of its own for the field's response): 29 s on 16 vCPUs (Intel Xeon).", "pydefect, image-charge correction: 2 s on 4 vCPUs (AMD EPYC).", "HSE06 ΔSCF core-level binding energy from a ground state and a spin-polarised core-hole run (50 atoms, 6 k-points): 31 min on 32 vCPUs (AMD EPYC).", "r²SCAN+rVV10 single point (10 atoms, 30 k-points): 9 s on 4 vCPUs (Intel Xeon).", "r²SCAN single point (10 atoms, 30 k-points): 5 s on 4 vCPUs (AMD EPYC).", "r²SCAN ΔSCF core-level binding energy from a ground state and a spin-polarised core-hole run (50 atoms, 6 k-points): 4.4 min on 16 vCPUs (Intel Xeon).", "Together these used 18 vCPU-hours."]}}